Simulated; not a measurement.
{"formula": "BaAuSF", "space_group": "Cmme", "property": "lattice thermal conductivity", "of": {"temperature_K": 300}, "method": {"name": "the phonons' Boltzmann equation with three-phonon, four-phonon and isotope scattering, and wave-like tunnelling between branches, on forces from r²SCAN", "program": "The DFT code, phono3py 4.13 and FourPhonon 1.3, with our own scripts for the force constants", "known_error": "In our test of r²SCAN near 300 K on 44 crystals that are bonded in three dimensions, it lay typically 13% above single crystals' measured values and 50% above polycrystals', and one in ten was off by a factor of 2."}, "notes": ["The crystal is taken as perfectly ordered, and any mixing of its elements on one kind of site, as in a solid solution, would usually lower the conductivity, and greatly if their masses differ widely.", "The conductivity is a mean over directions, for the perfect lattice as it is at 0 K, whether or not that survives to this temperature.", "The force constants were fitted to the forces in 140 randomly displaced supercells, with Born charges found by perturbation theory with r²SCAN.", "The strongest bonds set the cubic forces' share, which says little of a loosely held atom.", "The carriers' medians are weighted by the heat that each mode carries, and that of the free path needn't be the product of the other two. These medians follow whichever modes still carry the heat, so more scattering can raise them.", "Branches are counted from the lowest at each wavevector.", "The phonons' mesh has 1,134 wavevectors, and a listed mode's share of the heat is that of all its equivalent wavevectors together. The modes nearest Γ also stand for the longer waves that the mesh misses, so their shares, and those of the lowest frequencies, depend on the mesh. The four-phonon rates are sampled at random, so the lifetime and share of a mode that is scattered mostly that way can be far off.", "Tunnelling between branches is in the conductivity, and is left out of the shares of the heat and of the medians.", "Wavevectors q are in the reciprocal axes of the conventional cell.", "The values leave out spin–orbit coupling.", "The remaining notes are on the crystal's structure and ground state.", "In our tests on compounds of Rh, Ir, Pd, Pt or Au with oxygen or a halogen, the gap in r²SCAN was typically 30 to 50% narrower than HSE06's, which may itself be too wide.", "With spin–orbit coupling a gap in r²SCAN is usually too narrow, so it needn't be nearer the real one than the gap without."], "caution": "Some of these results are doubtful; see the notes after them.", "values": {"conductivity_W_per_m_K": 2.5, "conductivity_by_axis_W_per_m_K": {"a": 3.0, "b": 2.7, "c": 1.7}, "isotopically_pure_conductivity_W_per_m_K": 2.5, "conductivity_in_100_nm_grains_W_per_m_K": 1.7, "conductivity_by_axis_within_one_100_nm_grain_W_per_m_K": {"a": 2.2, "b": 1.9, "c": 0.99}, "frequency_below_which_heat_is_carried_in_100_nm_grains_cm-1": {"50%": 45, "90%": 196}, "percent_of_heat_by_the_lowest_three_branches_in_100_nm_grains": 54, "lattice_thermal_diffusivity_mm2_per_s": 1.4, "isochoric_heat_capacity_MJ_per_m3_K": 1.75, "heat_carriers": {"median_free_path_nm": 23, "median_speed_km_per_s": 1.5, "median_lifetime_ps": 16, "percent_of_heat_capacity_that_carries_half_the_heat": 1.3}, "frequency_below_which_heat_is_carried_cm-1": {"50%": 31, "90%": 105}, "percent_of_heat_by_frequency_cm-1": {"0 to 25": 39, "25 to 50": 31, "50 to 75": 13, "75 to 100": 7, "100 to 125": 2, "125 to 150": 0, "150 to 175": 1, "175 to 200": 1, "200 to 225": 2, "over 225": 4}, "percent_of_heat_by_branch": {"1": 24, "2": 22, "3": 22, "4": 6, "5": 3, "6": 3, "7 to 24": 20}, "modes_that_carry_the_most_heat": [{"branch": 2, "at": "q = (0, 1/9, 0)", "equivalent_wavevectors": 2, "frequency_cm-1": 11, "speed_km_per_s": 1.8, "lifetime_ps": 470, "percent_of_heat": 5.2}, {"branch": 3, "at": "q = (0, 0, 1/7)", "equivalent_wavevectors": 2, "frequency_cm-1": 17, "speed_km_per_s": 3.2, "lifetime_ps": 180, "percent_of_heat": 5.0}, {"branch": 1, "at": "q = (1/9, 0, 0)", "equivalent_wavevectors": 2, "frequency_cm-1": 11, "speed_km_per_s": 1.8, "lifetime_ps": 480, "percent_of_heat": 5.0}, {"branch": 2, "at": "q = (1/9, 0, 1/7)", "equivalent_wavevectors": 4, "frequency_cm-1": 13, "speed_km_per_s": 1.6, "lifetime_ps": 150, "percent_of_heat": 2.2}, {"branch": 3, "at": "q = (0, 1/9, 0)", "equivalent_wavevectors": 2, "frequency_cm-1": 18, "speed_km_per_s": 2.8, "lifetime_ps": 66, "percent_of_heat": 1.7}, {"branch": 1, "at": "q = (0, 1/9, 0)", "equivalent_wavevectors": 2, "frequency_cm-1": 8, "speed_km_per_s": 1.4, "lifetime_ps": 240, "percent_of_heat": 1.7}, {"branch": 1, "at": "q = (0, 0, 1/7)", "equivalent_wavevectors": 2, "frequency_cm-1": 7, "speed_km_per_s": 1.3, "lifetime_ps": 320, "percent_of_heat": 1.6}, {"branch": 3, "at": "q = (1/9, 1/9, 0)", "equivalent_wavevectors": 4, "frequency_cm-1": 26, "speed_km_per_s": 2.5, "lifetime_ps": 44, "percent_of_heat": 1.6}], "heat_capacity_weighted_anharmonic_linewidth_percent_of_frequency": 2.8, "that_linewidth_without_four_phonon_scattering_percent": 1.8, "cubic_forces_at_classical_thermal_displacements_percent_of_harmonic": 24, "four_phonon_percent_of_heat_carrying_phonons_scattering": 23, "tunnelling_percent_of_conductivity": 4}, "structure": {"cell": {"a": 6.247, "b": 6.217, "c": 9.185}, "sites": [["Ba", "4g", 0, 0.25, 0.3389], ["Au", "4e", 0.25, 0.25, 0], ["S", "4g", 0, 0.25, 0.8078], ["F", "4b", 0.25, 0, 0.5]], "relaxed_in": "r²SCAN", "starting_structure": "a guess, made by putting other elements into another crystal's structure, and relaxing or resizing it with learned potentials"}, "ground_state": {"method": "r²SCAN", "program": "dft", "energy_above_hull_meV_per_atom": 0, "magnetic_order": "none"}, "notes_on_the_results": {"notes": ["The conductivity would be 56% higher without four-phonon scattering, and 1% lower in the relaxation-time approximation. The rise without four-phonon scattering is more than those collisions' share suggests, partly since it rests on modes with little other scattering, which are sampled coarsely.", "Our own correction for the longest sound waves, which phono3py's mesh samples poorly, gives 13% of the conductivity.", "The grains' walls are taken to scatter every phonon. The conductivity in grains includes 0.10 W/(m K) of tunnelling, which was calculated again with the walls' scattering added to the modes' widths. The values by axis within one grain include tunnelling.", "Tunnelling isn't calculated again for the mean values without four-phonon scattering and with one isotope of each element, but is held at 0.10 W/(m K).", "By the fitted force constants, the lowest optical mode at Γ is 41 cm⁻¹, moving the atoms mostly along b, with 49% of its kinetic energy on Ba and 45% on Au; and the lowest mode of the waves that double the cell, at q = (0, 0, 1/2), is 24 cm⁻¹, moving the atoms mostly along b, with 81% of its kinetic energy on Ba and 11% on F. Under 40 cm⁻¹ the fit can be off by tens of cm⁻¹, and can hide a weak instability. A mode can be low because its atoms are heavy, so these shares needn't show which atom is held most loosely.", "A separate calculation of its harmonic spectrum, by frozen waves, found no imaginary mode at its own wavevectors."]}, "run_times": {"this_property": ["Drawing of randomly displaced supercells: 1 s on 4 vCPUs (Intel Xeon).", "r²SCAN single point, 68 runs: from 7 s (40 atoms, 2×2×2 k-mesh) to 28 s (40 atoms, 3×3×3 k-mesh) on 16 vCPUs (AMD EPYC), summing to 13 min.", "r²SCAN single point, 76 runs: from 15 s (24 atoms, 12 k-points) to 33 s (32 atoms, 12 k-points) on 4 vCPUs (AMD EPYC), summing to 28 min.", "r²SCAN DFPT permittivity and Born charges with their ground state (8 atoms, 72 k-points, further k-points of its own for the field's response): 32 s on 16 vCPUs (AMD EPYC).", "phono3py and FourPhonon, phonon Boltzmann transport with three-phonon scattering and randomly sampled four-phonon processes, after a fit of force constants to given forces (8 atoms, 1,134 three-phonon q-points): 2.2 min on 16 vCPUs (Intel Xeon).", "Together these used 6.2 vCPU-hours."]}}